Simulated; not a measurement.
{"property": "nucleation of a metal on a surface: a small cluster, flat against heaped", "metal": "Ru", "atoms": 3, "substrate": "Ru(0001)", "series": ["Ru clusters on Ru(0001), by the number of atoms", "Clusters of 3 atoms on Ru(0001), by the metal", "Clusters of 3 Ru atoms, by the substrate"], "slab": "The slab was cut from the bulk crystal, and its lowest 32 atoms are held. Its cell has 64 atoms.", "method": "Plane-wave PAW DFT, with a dipole correction, a 3×3 k-mesh and 0.15 eV of Gaussian smearing, from which the energies are extrapolated to none. r²SCAN+rVV10 (cutoff 450 eV) chose the structures. RPBE (420 eV) and PBEsol (420 eV) relaxed those again wherever they give a value, with no wider search. Each of these has its own lattice constant, with r²SCAN+rVV10's c/a. In the DFT code each final energy had a search for lower electronic states with collinear spins, which doesn't try every magnetic order. There is no spin–orbit, zero-point or thermal term, and no vibrations were calculated. The free atom is in each method's lowest state, which needn't be the real atom's.", "search": "The learned potentials PET-MAD-S v1.6.0 and PET-OMat-S v1.0.0 (with D3) relaxed 200 random, grown and altered starts, and any that split or came within 4.3 Å of its periodic image was dropped. r²SCAN+rVV10 at 450 eV on a 2×2 k-mesh shifted off Γ began to relax 5 of their low structures, and went on with 2, of which 2 had the full settings. A potential also chose some of the relaxations' steps, but every structure here ends on DFT's own forces (at most 0.06 eV/Å, or 0.08 in the other relaxed methods).", "definitions": "A cluster is heaped if an atom sits on top of others, or stands over 1.2 Å above one and clearly further from the slab, so an upright one counts. Any other is called flat, and can be tilted, puckered or even three-dimensional. Either may be a saddle. One under which a bond of the slab has parted counts apart, as reacted. Reactions, alloying and defects weren't searched for. But for their difference, the energies are of the lower of flat and heaped, and a positive binding is a gain.", "known_errors": "This method missed our own marks against measurements. In r²SCAN+rVV10, dimers' binding on metals had a median error of 47% (0.09 eV; always guessing the measured median gives 34%), too strong in 6 of 14, with the right sign in 10 of 11 changes over 0.1 eV. Lone atoms' binding, nearly all on metals, had a median error of 26% (0.53 eV; always guessing the measured median gives 15%), too strong in 21 of 26, with the right sign in 48 of 62 changes over 0.1 eV. Whether the flat cluster of six is the lower gave the observed wetting in 50 of 59 pairs, and wrongly said 'wets' in 9 and 'does not wet' in 0, while guessing that metals alone are wetted gets 50. No nitride, silica or passivated face was among these. A search of twice the effort from another seed, on 25 random pairs of this sort, ended over 0.1 eV lower for 8 of 129 structures and as much higher for 1 (by at most 1.2 eV, or 11% of that one's binding against free atoms). It found 6 forms that the first hadn't, and missed 3. With a denser mesh (and a metal one layer thicker) or a wider sheet, the binding per atom of 12 clusters of four against free atoms moved by at most 0.09 eV (2%). Heaped less flat moved by at most 0.11 eV (10% of its mean size), but for one case whose new search missed the lowest heap, by 2.0 eV.", "energies_eV": {"binding per atom, against lone adatoms": {"r²SCAN+rVV10": 0.33, "RPBE": 0.3, "PBEsol": 0.41}, "binding of the last atom, against a lone adatom": {"r²SCAN+rVV10": 0.76, "RPBE": 0.69, "PBEsol": 0.9}, "energy per atom over the bulk metal": {"r²SCAN+rVV10": 1.08, "RPBE": 0.89, "PBEsol": 1.11}, "binding per atom, against free atoms": {"r²SCAN+rVV10": 5.59, "RPBE": 5.08, "PBEsol": 6.65}}, "agreement_on_the_sign": {"binding per atom, against lone adatoms": "all 3 methods agree"}, "forms_not_found": {"heaped": "Of the heaped structures that r²SCAN+rVV10 followed, 1 became flat."}, "structures_in_r²SCAN+rVV10": {"surface_cell_ang": [[10.79, 0.0], [5.39, 9.34]], "flat": {"shape": "planar", "raised_atoms": 0, "distances_between_neighbours_ang": [2.48, 2.49, 2.49], "each_atom's_nearest_in_the_slab_ang": ["Ru 2.46, Ru 2.46, Ru 2.57", "Ru 2.46, Ru 2.46, Ru 2.57", "Ru 2.46, Ru 2.46, Ru 2.56"], "heights_over_the_clean_slab's_highest_atom_but_H_ang": [1.97, 1.97, 1.97], "largest_move_of_a_slab_atom_but_H_ang": 0.12, "bader_charge_e": -0.04, "atoms'_Hirshfeld_moments_muB": [0.0, 0.0, 0.0], "moment_of_the_cell_muB": 0.0, "work_function_eV": 4.46, "binding_within_the_cluster_lifted_off_and_frozen_eV": 6.31, "binding_of_that_frozen_cluster_to_the_slab_eV": 10.47, "distance_to_its_periodic_image_ang": 8.3, "atoms_from_its_middle_ang": ["Ru 1.24 -0.72 0.00", "Ru 0.00 1.44 0.00", "Ru -1.24 -0.72 0.00"], "nearest_slab_atoms_ang": ["Ru -1.43 0.83 -1.90", "Ru 0.00 -1.65 -1.90", "Ru 1.43 0.83 -1.90", "Ru -2.71 -1.57 -1.92", "Ru 0.00 3.13 -1.92", "Ru 2.71 -1.57 -1.92"]}}, "lone_adatom": {"binding_against_the_free_atom_eV": {"r²SCAN+rVV10": 5.26, "RPBE": 4.78, "PBEsol": 6.24}, "in_r²SCAN+rVV10": {"each_atom's_nearest_in_the_slab_ang": ["Ru 2.38, Ru 2.38, Ru 2.38"], "heights_over_the_clean_slab's_highest_atom_but_H_ang": [1.73], "largest_move_of_a_slab_atom_but_H_ang": 0.15, "bader_charge_e": -0.03, "atoms'_Hirshfeld_moments_muB": [1.1], "moment_of_the_cell_muB": 2.0, "work_function_eV": 4.71}}, "free_atom's_unpaired_electrons": {"r²SCAN+rVV10": 4.0, "RPBE": 4.0, "PBEsol": 4.0}, "bulk_metal_cohesive_energy_eV": {"r²SCAN+rVV10": 6.67, "RPBE": 5.98, "PBEsol": 7.77}, "clean_slab_in_r²SCAN+rVV10": {"work_function_eV": 5.15}, "other_runs": "Those of the lone adatom, the clean slab and the other references are in this pair's record of two atoms, and each smaller cluster's in its own.", "run_times": ["search for a cluster's structures on the learned potential PET-MAD-S v1.6.0 (67 atoms): 273 s on 8 vCPUs (AMD EPYC).", "search for a cluster's structures on the learned potential PET-OMat-S v1.0.0 (67 atoms): 125 s on 8 vCPUs (Intel Xeon).", "r²SCAN+rVV10 points of a first look at a cluster (first steps chosen on PET-MAD-S v1.6.0, corrected to them), in the DFT code, 4 runs (67 atoms): 218 to 713 s each on 8 vCPUs (AMD EPYC).", "r²SCAN+rVV10 points of a first look at a cluster (first steps chosen on PET-OMat-S v1.0.0, corrected to them), in the DFT code (67 atoms): 424 s on 8 vCPUs (AMD EPYC).", "r²SCAN+rVV10 points that relax a cluster, with the search for lower states (first steps chosen on PET-OMat-S v1.0.0, corrected to them), in the DFT code (67 atoms): 1,221 s on 16 vCPUs (AMD EPYC).", "r²SCAN+rVV10 points that relax a cluster, with the search for lower states (first steps chosen on PET-MAD-S v1.6.0, corrected to them), in the DFT code (67 atoms): 2,023 s on 16 vCPUs (AMD EPYC).", "RPBE points that relax a cluster, with the search for lower states (first steps chosen on PET-OMat-S v1.0.0, corrected to them), in the DFT code (67 atoms): 271 s on 16 vCPUs (AMD EPYC).", "PBEsol points that relax a cluster, with the search for lower states (first steps chosen on PET-OMat-S v1.0.0, corrected to them), in the DFT code (67 atoms): 238 s on 16 vCPUs (AMD EPYC).", "r²SCAN+rVV10 single points of a cluster lifted off its slab, with the search for lower states, in the DFT code (3 atoms): 175 s on 8 vCPUs (AMD EPYC)."]}